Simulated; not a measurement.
{"formula": "Na4CaGe2Se6", "space_group": "C2", "property": "effective masses", "method": {"name": "r²SCAN+rVV10 without spin–orbit coupling or phonons, as the bare bands' conductivity masses, averaged over each edge's carriers at 300 K", "program": "The DFT code and BoltzTraP2 26.3.1", "known_error": "In our tests against HSE06 with spin–orbit coupling, r²SCAN's mean masses were 8% off for the electrons of 12 semiconductors and 13% off for the holes of nine, which were mostly too light."}, "notes": ["A carrier's mass is the harmonic mean over directions.", "The distance to the next band is the least at one k-point, among the states within 0.1 eV of the edge.", "Coordinates of k are in the reciprocal axes of the conventional cell.", "The remaining notes are on the crystal's structure and ground state.", "The gap in r²SCAN+rVV10 is typically 20 to 30% too narrow, by our tests."], "structure": {"cell": {"a": 7.855, "b": 12.188, "c": 7.057, "beta": 107.03}, "sites": [["Na", "2a", 0, 0, 0], ["Na", "2a", 0, 0.3086, 0], ["Na", "2a", 0, 0.6644, 0], ["Na", "2b", 0, 0.8403, 0.5], ["Ca", "2b", 0, 0.482, 0.5], ["Ge", "4c", 0.161, 0.1582, 0.5586], ["Se", "4c", 0.2401, 0.6554, 0.7261], ["Se", "4c", 0.2413, 0.5004, 0.2453], ["Se", "4c", 0.245, 0.3198, 0.75]], "relaxed_in": "r²SCAN+rVV10", "starting_structure": "a guess, made by putting other elements into another crystal's structure, and relaxing or resizing it with learned potentials"}, "values": {"electron_mass_mₑ": 0.72, "electron_masses_by_direction_mₑ": {"at 8° from [101]": 0.46, "along b": 0.58, "along [10−1]": 3.7}, "electron_density_of_states_mass_mₑ": 1.3, "effective_density_of_conduction_states_at_300_K_per_cm3": 3.7e+19, "conduction_bottom_at": "near k = (0.15, 0, 0.39)", "distance_to_the_next_conduction_band_eV": 1.2, "hole_mass_mₑ": 1.8, "hole_masses_by_direction_mₑ": {"at 2° from the normal to the bc plane": 0.91, "along b": 2.9, "at 2° from c": 4.8}, "hole_density_of_states_mass_mₑ": 3.5, "effective_density_of_valence_states_at_300_K_per_cm3": 1.6e+20, "valence_top_at": "near k = (0.26, 0.06, 0.28)", "distance_to_the_next_valence_band_eV": 0.1}, "ground_state": {"method": "r²SCAN+rVV10", "program": "dft", "energy_above_hull_meV_per_atom": 0, "magnetic_order": "none"}, "run_times": {"this_property": ["r²SCAN+rVV10 single point with band energies, 5 runs (13 atoms, 30 k-points): from 20 s (bands at 55 k-points) to 80 s (bands at 260 k-points) on 16 vCPUs, summing to 4.3 min.", "r²SCAN+rVV10 single point with band energies (13 atoms, 30 k-points, bands at 1 k-point): 30 s on 4 vCPUs (Intel Xeon).", "BoltzTraP2, band interpolation and Boltzmann transport (13 atoms, 4 bands, 528 irreducible k-points): 8 s on 4 vCPUs (AMD EPYC).", "Together these used 72 vCPU-minutes."]}}